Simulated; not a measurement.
{"series": "Adsorption of compounds of W on hydroxylated bixbyite In₂O₃(111), with 3.4 bridging OH per nm²", "what_changes": "the ligands", "about": "These values are gathered from the members' own records, and the series may have further members that aren't given here. A pair of members is compared in the methods that have both. The methods disagree on it if two put it in opposite orders, each by more than any stated margin, and it's otherwise too close to tell if one is within that margin. Signs are counted likewise. A percentage is null where the mean size is within the margin. Agreement between methods doesn't show that they're right.", "quantities": [{"quantity": "adsorption energy, in eV", "methods_and_checks": ["Plane-wave PAW DFT, with one adsorbate in a periodic slab's cell. A learned potential proposed the poses, r²SCAN+rVV10 relaxed the best, and the other functionals took its lowest structure, which they relaxed again on metals and left as it was elsewhere, so another form may be lower in them. Each value is for the lowest structure found in which the adsorbate stays whole, counted from the clean slab and the free adsorbate, and is negative for binding. A member that reacted in every start, or in effect in its lowest structure, is missing. Reactions weren't searched for and no barrier was calculated, so a member with no remark on a lower product may be only metastable too. Members can also differ in their cell, as each one's coverage shows, and unlike surfaces in their slab's thickness and in how fully they're ended."], "members": [{"member": "WCl5", "note": "0.6 per nm²; W bonded to the surface's O at 1.75 Å, with 1 In–O and 1 O–H bonds of the slab opened; its class is unchecked against measurements; its own record has a doubt", "r²SCAN+rVV10": -3.74, "rev-vdW-DF2": -3.19, "RPBE-D3": -3.11, "HSE06-D3": -4.12}, {"member": "WF6", "note": "0.6 per nm²; W bonded to the surface's O at 1.78 Å, with 1 In–O and 1 O–H bonds of the slab opened; the search also met a lower product of a reaction, at -2.57 eV in r²SCAN+rVV10; its class is unchecked against measurements", "r²SCAN+rVV10": -2.3, "rev-vdW-DF2": -1.57, "RPBE-D3": -1.19, "HSE06-D3": -2.2, "ωB97M-V": -2.35}, {"member": "W(CO)6", "note": "0.6 per nm²; C bonded to the surface's O at 1.26 Å, hydrogen-bonded, with 2 In–O bonds of the slab opened, reaching below the outermost atoms; its class is unchecked against measurements", "r²SCAN+rVV10": -0.97, "rev-vdW-DF2": -0.54, "RPBE-D3": -0.35, "HSE06-D3": -1.13, "ωB97M-V": -0.85}, {"member": "W(NtBu)2(NMe2)2", "note": "0.6 per nm²; W bonded to the surface's O at 2.09 Å, hydrogen-bonded, with 1 In–O bond of the slab opened; its class is unchecked against measurements", "r²SCAN+rVV10": -1.93, "rev-vdW-DF2": -1.22, "RPBE-D3": -1.27, "HSE06-D3": -2.03, "ωB97M-V": -2.09}], "agreement": {"margin": 0.05, "all methods": {"on_each_member's_sign": {"agree": 4, "disagree": 0}, "on_each_pair's_order": {"agree": 5, "disagree": 1}}, "rev-vdW-DF2 against r²SCAN+rVV10": {"on_each_member's_sign": {"agree": 4, "disagree": 0}, "on_each_pair's_order": {"agree": 6, "disagree": 0}, "mean_difference": 0.605, "mean_absolute_difference_as_percent_of_the_mean_size": 27.1, "mean_absolute_difference_in_changes_between_members_as_percent_of_their_mean_size": 12.2}, "RPBE-D3 against r²SCAN+rVV10": {"on_each_member's_sign": {"agree": 4, "disagree": 0}, "on_each_pair's_order": {"agree": 5, "disagree": 1}, "mean_difference": 0.755, "mean_absolute_difference_as_percent_of_the_mean_size": 33.8, "mean_absolute_difference_in_changes_between_members_as_percent_of_their_mean_size": 17.3}, "HSE06-D3 against r²SCAN+rVV10": {"on_each_member's_sign": {"agree": 4, "disagree": 0}, "on_each_pair's_order": {"agree": 6, "disagree": 0}, "mean_difference": -0.135, "mean_absolute_difference_as_percent_of_the_mean_size": 8.3, "mean_absolute_difference_in_changes_between_members_as_percent_of_their_mean_size": 17.3}, "ωB97M-V against r²SCAN+rVV10": {"on_each_member's_sign": {"agree": 3, "disagree": 0}, "on_each_pair's_order": {"agree": 3, "disagree": 0}, "mean_difference": -0.03, "mean_absolute_difference_as_percent_of_the_mean_size": 6.3, "mean_absolute_difference_in_changes_between_members_as_percent_of_their_mean_size": 21.1}}}]}